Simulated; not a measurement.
{"subject": "A substitution in water: the Si–O bond of Si–OH at a bridgehead of the cage Si(OSiH₂O)₃SiH, attacked in water by water, with 3 further water molecules", "context": "The cluster is a free molecule that stands for one site of SiO₂, with no lattice to hold it. The etchant is met in rinses and every aqueous bath. Clusters and etchants are crossed systematically, so this needn't be a workable etch, and one step's rate isn't a film's etch rate.", "cluster_smiles": "O1[SiH2]O[Si:1]2([OH:2])O[SiH2]O[SiH]1O[SiH2]O2", "etchant_smiles": "[OH2:3]", "numbered_atoms": "1 is the centre, 2 leaves it, and 3 or an atom like it attacks. Protons on N, O, S and halogens are free to move, so the names are of the starting forms.", "total_charge": 0, "method": {"search": "A learned potential (OrbMol-v2), with a correction for the solvent that we fitted to DFT, searched at random for the complexes, intermediates and saddles, with protons passing directly or by way of the other molecules. It kept only paths on which the named etchant breaks the named bond, though a water may bind the centre too, and which leave the cluster's other bonds whole. So an attack by another of the molecules, on another bond or on a capping group may be faster. Most of that search ran on a quicker network that we taught to copy the potential, which then refined the lowest. All structures are closed shells, so no path by way of radicals, or of the solid's own electrons and holes, was searched.", "structures_and_vibrations": "B3LYP-D4 in PySCF, in a C-PCM continuum of water with SMD's radii (but at least 2 Å for metals), then converged the lowest candidates, followed each saddle downhill to both its ends by relaxations in short steps, and gave the vibrations, by differences of its forces. Its basis is def2-SVP on H to F, and def2-TZVP on heavier atoms without the main groups' f functions, with diffuse functions on N, chalcogens and halogens. Every structure, vibration and energy here is from DFT or beyond. ", "energies": "Final energies are single points by PySCF, in the def2-TZVPD basis with density fitting, in SMD's continuum of water at 25 °C, with SMD18's radii for Br and I and at least 2 Å for each metal. Elements past Kr have def2's scalar-relativistic core potentials, and there is no other relativity, no spin–orbit coupling and no counterpoise correction. The second continuum is C-PCM, with 1.2 times the van der Waals radii (1.32 Å for H, and at least 2.4 Å for metals) and no surface tensions. The values in a vacuum are on the same structures. There most ions with two or more negative charges don't bind their last electrons, which only the basis holds in.", "charges_and_bond_orders": "Charges, Wiberg's bond orders (both in intrinsic atomic orbitals) and frontier levels are ωB97M-V's in SMD. Atoms are numbered by their lines in that point's own structure, and angles are in degrees.", "free_energies": "A free energy adds to each method's energy the zero-point and thermal terms of a rigid rotor and harmonic oscillator, with Grimme's free-rotor entropy for soft modes, at 1 mol/L. Each state is the lowest arrangement that was found for it, with no symmetry number or entropy of conformers, so values are for one bond. Changes of conformer and of hydrogen bonds, the moves of protons away from an intermediate's centre or within the reactants' and products' complexes, and a metal's uptake of water are all taken to be fast.", "barriers_and_rates": "The barrier is the largest rise in free energy along the path, from the separate reactants, their complex, or any intermediate that is reached before that rise's top. B3LYP-D4, with estimated thermal terms, judges which minima off the path are so reached. But where such a minimum seemed deep enough to raise the barrier, and its way in lay within about 30 kJ/mol of that top, ωB97M-V at 25 °C settles it for all methods. Every method's barrier is along the path that is lowest by ωB97M-V, which needn't be its own lowest. Rates are Eyring's, with no tunnelling or recrossing. The continuum is that of pure water at 25 °C at every temperature, which is a rough stand-in for a hot or concentrated bath, and its own entropy is counted in the energy. Bringing molecules together costs a gas's entropy here, so a barrier from the separate reactants probably grows too fast with temperature, by roughly 15 kJ/mol in 100 K, and these rates give no reliable activation energy."}, "known_errors": "These calculations missed their check against measurements, in every method. On 31 measured rates of molecules in water, ωB97M-V's barriers are 13 kJ/mol (17%) off on average, which is over a hundredfold in rate. It orders 49 of 53 clearly different pairs of molecules' rates rightly, but its differences are about as far off as the measured ones are large. Against 19 etch rates of Si, Ge and their compounds, each taken as one site's barrier, it's 27 kJ/mol (30%) off, and orders only 16 of 21 clear pairs rightly, so it doesn't predict selectivities. Its 22 activation energies are 30 kJ/mol (51%) too low on average. No molecule tested an oxidation, fluoride's attack on Si, or any bond of Si or Ge but Si–O, and nothing tested HfO₂, ZrO₂, a low-k film or any III–V compound but AlN. For Si–O bonds, ωB97M-V's barriers are 13 kJ/mol (19%) too high on average for four methylsiloxanes with H₃O⁺ and OH⁻, but 30 (30%) too low against six etch rates of silica. In our own tests, three new searches in place of the one, with an earlier and less thorough way of following them up, moved 102 barriers by 4 kJ/mol (6%) on average, 13 of them by over 10, and by at most 26. Converging and vibrating the structures again in a triple-zeta basis on every atom moved 21 smaller cases' barriers by 1.2 kJ/mol (1.4%) on average, and by at most 4. The forces leave out the grid's response. Adding it, on a finer grid, moved 34 structures' free energies by 0.3 kJ/mol on average (0.4% of a typical barrier), and by at most 3.", "separate_reactants": {"about": "The zero of every level is the cluster alone at 1 mol/L, and the etchant together with its waters at 13.8 mol/L, which is pure water's 55.3 shared among such clusters, each in the continuum.", "cluster": {"centre": "Si2", "centre's_charge": 1.95, "centre's_neighbours": [{"atoms": "Si2–O1", "group": "OH, which leaves", "length_ang": 1.62, "bond_order": 0.79, "charge": -0.9, "hydrogen_bonds_accepted": 0}, {"atoms": "Si2–O3", "group": "O(Si)", "length_ang": 1.624, "bond_order": 0.72, "charge": -1.01, "hydrogen_bonds_accepted": 0, "angle_from_the_leaving_atom": 107}, {"atoms": "Si2–O9", "group": "O(Si)", "length_ang": 1.628, "bond_order": 0.71, "charge": -1.02, "hydrogen_bonds_accepted": 0, "angle_from_the_leaving_atom": 112}, {"atoms": "Si2–O12", "group": "O(Si)", "length_ang": 1.628, "bond_order": 0.71, "charge": -1.02, "hydrogen_bonds_accepted": 0, "angle_from_the_leaving_atom": 111}], "highest_filled_eV": -10.723, "lowest_empty_eV": 0.723, "imaginary_modes_counted_as_real_per_cm": ["5i"]}, "etchant_with_its_waters": {"molecules": "4 H₂O", "highest_filled_eV": -11.552}}, "mechanism": "associative: the centre takes a new group, and the bond breaks afterwards", "lowest_path_found": [{"point": "the reactants' complex", "molecules": "Si₅H₈O₇ + 4 H₂O", "free_energy_at_25_C_kJ_per_mol": {"ωB97M-V": 17.5, "PBE0-D3(BJ)": 13.8, "r²SCAN-D4": 12.3, "LC-ωPBE-D3(BJ)": 16.0, "ωB97M-V in C-PCM": 19.4}, "energy_without_thermal_terms_by_ωB97M-V_kJ_per_mol": -35.3, "centre": "Si4", "centre's_charge": 1.93, "centre's_neighbours": [{"atoms": "Si4–O5", "group": "OH, which leaves", "length_ang": 1.613, "bond_order": 0.8, "charge": -0.91, "hydrogen_bonds_accepted": 1}, {"atoms": "Si4–O3", "group": "O(Si)", "length_ang": 1.629, "bond_order": 0.71, "charge": -1.01, "hydrogen_bonds_accepted": 0, "angle_from_the_leaving_atom": 109}, {"atoms": "Si4–O6", "group": "O(Si)", "length_ang": 1.628, "bond_order": 0.71, "charge": -1.01, "hydrogen_bonds_accepted": 0, "angle_from_the_leaving_atom": 111}, {"atoms": "Si4–O12", "group": "O(Si)", "length_ang": 1.631, "bond_order": 0.72, "charge": -1.01, "hydrogen_bonds_accepted": 0, "angle_from_the_leaving_atom": 112}]}, {"point": "saddle 1", "what": "Between the two ends of its descents, Si4–O15 forms.", "unstable_mode_per_cm": "83i", "that_mode_mostly_changes": ["Si4–O15"], "free_energy_at_25_C_kJ_per_mol": {"ωB97M-V": 47.1, "PBE0-D3(BJ)": 52.1, "r²SCAN-D4": 48.3, "LC-ωPBE-D3(BJ)": 48.7, "ωB97M-V in C-PCM": 53.1}, "energy_without_thermal_terms_by_ωB97M-V_kJ_per_mol": -7.6, "note": "By ωB97M-V, with the thermal terms, it lies under a neighbouring minimum, and so is no barrier from that side.", "centre": "Si4", "centre's_charge": 1.88, "centre's_neighbours": [{"atoms": "Si4–O5", "group": "OH, which leaves", "length_ang": 1.642, "bond_order": 0.77, "charge": -0.89, "hydrogen_bonds_accepted": 0}, {"atoms": "Si4–O3", "group": "O(Si)", "length_ang": 1.69, "bond_order": 0.62, "charge": -1.02, "hydrogen_bonds_accepted": 0, "angle_from_the_leaving_atom": 95}, {"atoms": "Si4–O6", "group": "O(Si)", "length_ang": 1.645, "bond_order": 0.69, "charge": -1.01, "hydrogen_bonds_accepted": 0, "angle_from_the_leaving_atom": 123}, {"atoms": "Si4–O12", "group": "O(Si)", "length_ang": 1.663, "bond_order": 0.65, "charge": -1.0, "hydrogen_bonds_accepted": 1, "angle_from_the_leaving_atom": 118}, {"atoms": "Si4–O15", "group": "OH₂", "length_ang": 2.163, "bond_order": 0.27, "charge": -0.74, "hydrogen_bonds_accepted": 0, "angle_from_the_leaving_atom": 82}]}, {"point": "intermediate 1", "what": "an adduct", "molecules": "Si₅H₁₀O₈ + 3 H₂O", "free_energy_at_25_C_kJ_per_mol": {"ωB97M-V": 49.9, "PBE0-D3(BJ)": 52.3, "r²SCAN-D4": 47.9, "LC-ωPBE-D3(BJ)": 50.1, "ωB97M-V in C-PCM": 55.7}, "energy_without_thermal_terms_by_ωB97M-V_kJ_per_mol": -12.1, "centre": "Si4", "centre's_charge": 1.87, "centre's_neighbours": [{"atoms": "Si4–O5", "group": "OH, which leaves", "length_ang": 1.67, "bond_order": 0.71, "charge": -0.87, "hydrogen_bonds_accepted": 1}, {"atoms": "Si4–O3", "group": "O(Si)", "length_ang": 1.662, "bond_order": 0.66, "charge": -1.01, "hydrogen_bonds_accepted": 0, "angle_from_the_leaving_atom": 118}, {"atoms": "Si4–O6", "group": "O(Si)", "length_ang": 1.732, "bond_order": 0.58, "charge": -1.02, "hydrogen_bonds_accepted": 0, "angle_from_the_leaving_atom": 93}, {"atoms": "Si4–O12", "group": "O(Si)", "length_ang": 1.661, "bond_order": 0.67, "charge": -1.01, "hydrogen_bonds_accepted": 0, "angle_from_the_leaving_atom": 124}, {"atoms": "Si4–O16", "group": "OH₂", "length_ang": 1.926, "bond_order": 0.39, "charge": -0.71, "hydrogen_bonds_accepted": 0, "angle_from_the_leaving_atom": 84}]}, {"point": "saddle 2", "what": "Between the two ends of its descents, H28 moves from O14 to O13 and H29 moves from O15 to O14.", "unstable_mode_per_cm": "657i", "that_mode_mostly_changes": ["O14–H28", "O13–H28"], "free_energy_at_25_C_kJ_per_mol": {"ωB97M-V": 83.8, "PBE0-D3(BJ)": 78.0, "r²SCAN-D4": 68.7, "LC-ωPBE-D3(BJ)": 80.3, "ωB97M-V in C-PCM": 93.5}, "energy_without_thermal_terms_by_ωB97M-V_kJ_per_mol": 20.1, "note": "By ωB97M-V, with the thermal terms, it lies under a neighbouring minimum, and so is no barrier from that side.", "centre": "Si4", "centre's_charge": 1.85, "centre's_neighbours": [{"atoms": "Si4–O5", "group": "OH, which leaves", "length_ang": 1.694, "bond_order": 0.68, "charge": -0.87, "hydrogen_bonds_accepted": 1}, {"atoms": "Si4–O3", "group": "O(Si)", "length_ang": 1.678, "bond_order": 0.66, "charge": -1.01, "hydrogen_bonds_accepted": 0, "angle_from_the_leaving_atom": 123}, {"atoms": "Si4–O6", "group": "O(Si)", "length_ang": 1.699, "bond_order": 0.6, "charge": -1.0, "hydrogen_bonds_accepted": 1, "angle_from_the_leaving_atom": 119}, {"atoms": "Si4–O12", "group": "O(Si)", "length_ang": 1.771, "bond_order": 0.54, "charge": -1.02, "hydrogen_bonds_accepted": 0, "angle_from_the_leaving_atom": 90}, {"atoms": "Si4–O15", "group": "OH", "length_ang": 1.777, "bond_order": 0.54, "charge": -0.86, "hydrogen_bonds_accepted": 1, "angle_from_the_leaving_atom": 89}], "other_changing_bonds": [{"atoms": "O13–H28", "length_ang": 1.211, "bond_order": 0.42}, {"atoms": "O14–H28", "length_ang": 1.212, "bond_order": 0.42}, {"atoms": "O14–H29", "length_ang": 1.042, "bond_order": 0.63}, {"atoms": "O15–H29", "length_ang": 1.492, "bond_order": 0.21}]}, {"point": "intermediate 2", "what": "an adduct", "molecules": "Si₅H₉O₈⁻ + H₃O⁺ + 2 H₂O", "free_energy_at_25_C_kJ_per_mol": {"ωB97M-V": 85.9, "PBE0-D3(BJ)": 81.5, "r²SCAN-D4": 74.3, "LC-ωPBE-D3(BJ)": 83.7, "ωB97M-V in C-PCM": 97.0}, "energy_without_thermal_terms_by_ωB97M-V_kJ_per_mol": 15.4, "centre": "Si4", "centre's_charge": 1.85, "centre's_neighbours": [{"atoms": "Si4–O5", "group": "OH, which leaves", "length_ang": 1.707, "bond_order": 0.66, "charge": -0.85, "hydrogen_bonds_accepted": 1}, {"atoms": "Si4–O3", "group": "O(Si)", "length_ang": 1.704, "bond_order": 0.6, "charge": -1.0, "hydrogen_bonds_accepted": 1, "angle_from_the_leaving_atom": 116}, {"atoms": "Si4–O6", "group": "O(Si)", "length_ang": 1.773, "bond_order": 0.54, "charge": -1.02, "hydrogen_bonds_accepted": 0, "angle_from_the_leaving_atom": 88}, {"atoms": "Si4–O12", "group": "O(Si)", "length_ang": 1.684, "bond_order": 0.66, "charge": -1.01, "hydrogen_bonds_accepted": 0, "angle_from_the_leaving_atom": 131}, {"atoms": "Si4–O14", "group": "OH", "length_ang": 1.756, "bond_order": 0.57, "charge": -0.89, "hydrogen_bonds_accepted": 1, "angle_from_the_leaving_atom": 86}]}, {"point": "saddle 3", "what": "Between the two ends of its descents, H27 moves from O14 to O5 and H31 moves from O16 to O14.", "unstable_mode_per_cm": "653i", "that_mode_mostly_changes": ["O16–H31", "O14–H31"], "free_energy_at_25_C_kJ_per_mol": {"ωB97M-V": 83.6, "PBE0-D3(BJ)": 78.1, "r²SCAN-D4": 68.7, "LC-ωPBE-D3(BJ)": 80.6, "ωB97M-V in C-PCM": 93.4}, "energy_without_thermal_terms_by_ωB97M-V_kJ_per_mol": 20.3, "note": "By ωB97M-V, with the thermal terms, it lies under a neighbouring minimum, and so is no barrier from that side.", "centre": "Si4", "centre's_charge": 1.85, "centre's_neighbours": [{"atoms": "Si4–O5", "group": "OH, which leaves", "length_ang": 1.779, "bond_order": 0.54, "charge": -0.86, "hydrogen_bonds_accepted": 1}, {"atoms": "Si4–O3", "group": "O(Si)", "length_ang": 1.77, "bond_order": 0.54, "charge": -1.02, "hydrogen_bonds_accepted": 0, "angle_from_the_leaving_atom": 178}, {"atoms": "Si4–O6", "group": "O(Si)", "length_ang": 1.7, "bond_order": 0.6, "charge": -1.0, "hydrogen_bonds_accepted": 1, "angle_from_the_leaving_atom": 89}, {"atoms": "Si4–O12", "group": "O(Si)", "length_ang": 1.677, "bond_order": 0.66, "charge": -1.01, "hydrogen_bonds_accepted": 0, "angle_from_the_leaving_atom": 90}, {"atoms": "Si4–O15", "group": "OH", "length_ang": 1.694, "bond_order": 0.68, "charge": -0.87, "hydrogen_bonds_accepted": 1, "angle_from_the_leaving_atom": 89}], "other_changing_bonds": [{"atoms": "O5–H27", "length_ang": 1.494, "bond_order": 0.21}, {"atoms": "O14–H27", "length_ang": 1.043, "bond_order": 0.63}, {"atoms": "O14–H31", "length_ang": 1.206, "bond_order": 0.43}, {"atoms": "O16–H31", "length_ang": 1.217, "bond_order": 0.41}]}, {"point": "intermediate 3", "what": "an adduct", "molecules": "Si₅H₁₀O₈ + 3 H₂O", "free_energy_at_25_C_kJ_per_mol": {"ωB97M-V": 47.2, "PBE0-D3(BJ)": 49.2, "r²SCAN-D4": 45.0, "LC-ωPBE-D3(BJ)": 46.8, "ωB97M-V in C-PCM": 53.1}, "energy_without_thermal_terms_by_ωB97M-V_kJ_per_mol": -12.8, "centre": "Si4", "centre's_charge": 1.87, "centre's_neighbours": [{"atoms": "Si4–O5", "group": "OH₂, which leaves", "length_ang": 1.925, "bond_order": 0.39, "charge": -0.71, "hydrogen_bonds_accepted": 0}, {"atoms": "Si4–O3", "group": "O(Si)", "length_ang": 1.731, "bond_order": 0.58, "charge": -1.02, "hydrogen_bonds_accepted": 0, "angle_from_the_leaving_atom": 175}, {"atoms": "Si4–O6", "group": "O(Si)", "length_ang": 1.66, "bond_order": 0.67, "charge": -1.01, "hydrogen_bonds_accepted": 0, "angle_from_the_leaving_atom": 84}, {"atoms": "Si4–O12", "group": "O(Si)", "length_ang": 1.662, "bond_order": 0.66, "charge": -1.01, "hydrogen_bonds_accepted": 0, "angle_from_the_leaving_atom": 89}, {"atoms": "Si4–O13", "group": "OH", "length_ang": 1.67, "bond_order": 0.71, "charge": -0.87, "hydrogen_bonds_accepted": 1, "angle_from_the_leaving_atom": 84}]}, {"point": "saddle 4", "what": "Between the two ends of its descents, Si4–O5 breaks.", "unstable_mode_per_cm": "76i", "that_mode_mostly_changes": ["Si4–O5"], "free_energy_at_25_C_kJ_per_mol": {"ωB97M-V": 48.6, "PBE0-D3(BJ)": 53.6, "r²SCAN-D4": 49.7, "LC-ωPBE-D3(BJ)": 50.2, "ωB97M-V in C-PCM": 54.6}, "energy_without_thermal_terms_by_ωB97M-V_kJ_per_mol": -7.6, "centre": "Si4", "centre's_charge": 1.88, "centre's_neighbours": [{"atoms": "Si4–O5", "group": "OH₂, which leaves", "length_ang": 2.155, "bond_order": 0.27, "charge": -0.74, "hydrogen_bonds_accepted": 0}, {"atoms": "Si4–O3", "group": "O(Si)", "length_ang": 1.664, "bond_order": 0.65, "charge": -1.0, "hydrogen_bonds_accepted": 1, "angle_from_the_leaving_atom": 85}, {"atoms": "Si4–O6", "group": "O(Si)", "length_ang": 1.646, "bond_order": 0.69, "charge": -1.01, "hydrogen_bonds_accepted": 0, "angle_from_the_leaving_atom": 81}, {"atoms": "Si4–O12", "group": "O(Si)", "length_ang": 1.691, "bond_order": 0.62, "charge": -1.02, "hydrogen_bonds_accepted": 0, "angle_from_the_leaving_atom": 177}, {"atoms": "Si4–O14", "group": "OH", "length_ang": 1.642, "bond_order": 0.77, "charge": -0.89, "hydrogen_bonds_accepted": 0, "angle_from_the_leaving_atom": 82}], "other_imaginary_modes_counted_as_real_per_cm": ["27i"]}, {"point": "the products' complex", "molecules": "Si₅H₈O₇ + 4 H₂O", "free_energy_at_25_C_kJ_per_mol": {"ωB97M-V": 17.7, "PBE0-D3(BJ)": 14.0, "r²SCAN-D4": 12.5, "LC-ωPBE-D3(BJ)": 16.3, "ωB97M-V in C-PCM": 19.6}, "energy_without_thermal_terms_by_ωB97M-V_kJ_per_mol": -35.6, "centre": "Si4", "centre's_charge": 1.93, "centre's_neighbours": [{"atoms": "Si4–O5", "group": "OH₂, which leaves", "length_ang": 3.711, "bond_order": 0, "charge": -0.78, "hydrogen_bonds_accepted": 1}, {"atoms": "Si4–O3", "group": "O(Si)", "length_ang": 1.63, "bond_order": 0.71, "charge": -1.01, "hydrogen_bonds_accepted": 0}, {"atoms": "Si4–O6", "group": "O(Si)", "length_ang": 1.629, "bond_order": 0.71, "charge": -1.01, "hydrogen_bonds_accepted": 0}, {"atoms": "Si4–O12", "group": "O(Si)", "length_ang": 1.631, "bond_order": 0.72, "charge": -1.01, "hydrogen_bonds_accepted": 0}, {"atoms": "Si4–O15", "group": "OH", "length_ang": 1.613, "bond_order": 0.8, "charge": -0.91, "hydrogen_bonds_accepted": 1}]}], "barrier": {"at_25_C_kJ_per_mol": {"ωB97M-V": 85.9, "PBE0-D3(BJ)": 81.5, "r²SCAN-D4": 74.3, "LC-ωPBE-D3(BJ)": 83.7, "ωB97M-V in C-PCM": 97.0}, "range_over_the_methods_kJ_per_mol": 22.7, "that_range_as_percent_of_ωB97M-V's_barrier": 26, "by_ωB97M-V_it_runs": "from the separate reactants to intermediate 2", "its_parts_by_ωB97M-V_kJ_per_mol": {"energy_in_a_vacuum": 27.3, "the_continuum": -11.9, "zero_point_energy": 14.7, "thermal_enthalpy": -5.7, "minus_T_times_entropy": 61.5}, "the_same_rise_by_the_structures'_B3LYP-D4_kJ_per_mol": 89.7}, "rates": [{"celsius": 25, "barrier_by_ωB97M-V_kJ_per_mol": 85.9, "log10_of_the_rate_per_second_in_pure_water": {"ωB97M-V": -2.3, "PBE0-D3(BJ)": -1.5, "r²SCAN-D4": -0.2, "LC-ωPBE-D3(BJ)": -1.9, "ωB97M-V in C-PCM": -4.2}}, {"celsius": 80, "barrier_by_ωB97M-V_kJ_per_mol": 97.2, "log10_of_the_rate_per_second_in_pure_water": {"ωB97M-V": -1.5, "PBE0-D3(BJ)": -0.9, "r²SCAN-D4": 0.2, "LC-ωPBE-D3(BJ)": -1.2, "ωB97M-V in C-PCM": -3.2}}, {"celsius": 160, "barrier_by_ωB97M-V_kJ_per_mol": 113.7, "log10_of_the_rate_per_second_in_pure_water": {"ωB97M-V": -0.8, "PBE0-D3(BJ)": -0.2, "r²SCAN-D4": 0.6, "LC-ωPBE-D3(BJ)": -0.5, "ωB97M-V in C-PCM": -2.1}}], "another_path": {"mechanism": "associative: the centre takes a new group, and the bond breaks afterwards", "points": ["the reactants' complex", "saddle 1", "intermediate 1", "saddle 2", "intermediate 2", {"point": "saddle 5", "what": "Between the two ends of its descents, Si4–O5 breaks, H26 moves from O13 to O15 and H29 moves from O15 to O5.", "unstable_mode_per_cm": "636i", "that_mode_mostly_changes": ["O15–H26", "O13–H26"], "free_energy_at_25_C_kJ_per_mol": {"ωB97M-V": 85.4, "PBE0-D3(BJ)": 79.9, "r²SCAN-D4": 70.4, "LC-ωPBE-D3(BJ)": 81.5, "ωB97M-V in C-PCM": 96.3}, "energy_without_thermal_terms_by_ωB97M-V_kJ_per_mol": 21.8, "note": "By ωB97M-V, with the thermal terms, it lies under a neighbouring minimum, and so is no barrier from that side.", "centre": "Si4", "centre's_charge": 1.85, "centre's_neighbours": [{"atoms": "Si4–O5", "group": "OH, which leaves", "length_ang": 1.792, "bond_order": 0.54, "charge": -0.87, "hydrogen_bonds_accepted": 1}, {"atoms": "Si4–O3", "group": "O(Si)", "length_ang": 1.678, "bond_order": 0.66, "charge": -1.01, "hydrogen_bonds_accepted": 0, "angle_from_the_leaving_atom": 90}, {"atoms": "Si4–O6", "group": "O(Si)", "length_ang": 1.75, "bond_order": 0.55, "charge": -1.02, "hydrogen_bonds_accepted": 0, "angle_from_the_leaving_atom": 174}, {"atoms": "Si4–O12", "group": "O(Si)", "length_ang": 1.712, "bond_order": 0.59, "charge": -1.0, "hydrogen_bonds_accepted": 1, "angle_from_the_leaving_atom": 92}, {"atoms": "Si4–O14", "group": "OH", "length_ang": 1.691, "bond_order": 0.69, "charge": -0.87, "hydrogen_bonds_accepted": 1, "angle_from_the_leaving_atom": 87}], "other_changing_bonds": [{"atoms": "O5–H29", "length_ang": 1.536, "bond_order": 0.19}, {"atoms": "O13–H26", "length_ang": 1.207, "bond_order": 0.42}, {"atoms": "O15–H26", "length_ang": 1.217, "bond_order": 0.41}, {"atoms": "O15–H29", "length_ang": 1.034, "bond_order": 0.65}]}, "the products' complex"], "barrier_at_25_C_kJ_per_mol": {"ωB97M-V": 85.9, "PBE0-D3(BJ)": 81.5, "r²SCAN-D4": 74.3, "LC-ωPBE-D3(BJ)": 83.7, "ωB97M-V in C-PCM": 97.0}}, "other_saddles_or_held_points": {"about": "These are the structures' own B3LYP-D4 energies, with no thermal terms, above the reactants' complex. None is on the paths above.", "list": [{"between": ["the reactants' complex", "intermediate 2"], "is_a_saddle": true, "energy_kJ_per_mol": 68.6, "changing_bonds_ang": ["O–H 1.21", "O–H 1.22", "O–H 1.03", "O–H 1.53"]}, {"between": ["the products' complex", "intermediate 1"], "is_a_saddle": true, "energy_kJ_per_mol": 80.2, "changing_bonds_ang": ["O–H 1.52", "O–H 1.15", "O–H 1.03", "O–H 1.52", "O–H 1.28", "O–H 1.03"]}, {"between": ["the reactants' complex", "intermediate 3"], "is_a_saddle": true, "energy_kJ_per_mol": 81.2, "changing_bonds_ang": ["O–H 1.52", "O–H 1.52", "O–H 1.03", "O–H 1.15", "O–H 1.03", "O–H 1.28"]}]}, "starts_in_the_search": 9894, "series": ["Si–OH on a siloxane cage, in which what changes is the cage", "Si–OH at a bridgehead of the cage Si(OSiH₂O)₃SiH with each etchant"], "structures_ang": {"the separate cluster": ["O 3.121 0.729 -0.788", "Si 1.586 0.390 -0.397", "O 1.394 -1.207 -0.616", "Si 0.344 -2.466 -0.473", "O -1.126 -1.880 -0.032", "Si -1.972 -0.577 0.472", "O -1.978 0.540 -0.719", "Si -1.043 1.428 -1.739", "O 0.536 1.197 -1.345", "O -1.230 0.056 1.782", "Si 0.129 0.795 2.339", "O 1.268 0.768 1.154", "H 3.446 1.640 -0.723", "H 0.219 -3.132 -1.781", "H 0.834 -3.377 0.578", "H -3.339 -0.963 0.806", "H -1.264 0.962 -3.120", "H -1.373 2.854 -1.568", "H -0.185 2.198 2.667", "H 0.635 0.046 3.503"], "the reactants' complex": ["O 2.441 1.243 -1.788", "Si 1.309 2.320 -1.274", "O 0.400 1.616 -0.102", "Si 0.323 0.375 0.952", "O -0.958 0.582 1.911", "O 0.213 -1.025 0.127", "Si 0.673 -1.859 -1.209", "O 2.205 -1.395 -1.602", "Si 3.238 -0.139 -1.436", "O 3.745 -0.070 0.114", "Si 3.304 -0.049 1.698", "O 1.713 0.351 1.805", "O -2.698 0.396 -1.524", "O -2.852 -2.070 -0.344", "O -2.526 -1.456 2.271", "O -2.977 2.066 0.649", "H 0.434 2.662 -2.409", "H 1.989 3.503 -0.713", "H -1.546 -0.219 2.110", "H -0.223 -1.530 -2.333", "H 0.682 -3.296 -0.893", "H 4.379 -0.306 -2.331", "H 3.506 -1.395 2.269", "H 4.095 0.980 2.396", "H -1.828 0.570 -1.914", "H -2.787 1.054 -0.791", "H -2.798 -1.193 -0.802", "H -2.677 -1.753 1.333", "H -2.090 -2.201 2.712", "H -3.727 -2.420 -0.570", "H -2.255 1.674 1.187", "H -2.708 2.986 0.500"], "saddle 1": ["O 2.425 -0.983 -2.198", "Si 1.223 -2.121 -2.165", "O -0.192 -1.408 -1.806", "Si -0.884 -0.483 -0.573", "O -2.234 -1.405 -0.425", "O -0.883 0.975 -1.336", "Si -0.116 1.701 -2.586", "O 1.512 1.510 -2.427", "Si 2.660 0.568 -1.748", "O 2.533 0.676 -0.121", "Si 1.604 0.179 1.141", "O 0.321 -0.667 0.559", "O -1.635 -0.411 3.401", "O -0.398 -2.699 2.465", "O -1.873 0.697 0.946", "O -1.029 3.297 1.033", "H 1.593 -3.132 -1.151", "H 1.128 -2.719 -3.511", "H -2.906 -1.065 0.182", "H -0.536 1.107 -3.871", "H -0.418 3.142 -2.524", "H 3.983 1.021 -2.170", "H 2.380 -0.738 1.995", "H 1.155 1.376 1.876", "H -2.485 -0.584 3.833", "H -1.271 -1.300 3.172", "H -0.999 -3.369 2.103", "H -0.095 -2.190 1.689", "H -1.557 1.635 0.973", "H -1.799 0.340 1.871", "H -0.074 3.320 1.202", "H -1.132 3.729 0.170"], "intermediate 1": ["O -0.802 -1.752 -2.223", "Si -1.728 -0.816 -1.229", "O -0.879 -0.483 0.120", "Si 0.558 0.129 0.689", "O 0.628 0.624 2.283", "O 1.266 -1.413 1.035", "Si 0.898 -2.980 0.851", "O 0.757 -3.343 -0.761", "Si 0.634 -2.536 -2.176", "O 1.842 -1.444 -2.283", "Si 2.682 -0.286 -1.468", "O 1.687 0.531 -0.460", "O -2.553 2.339 1.289", "O -1.678 1.350 3.664", "O -0.057 2.720 -2.163", "O -0.109 1.908 0.380", "H -2.936 -1.569 -0.842", "H -2.069 0.417 -1.967", "H 0.996 -0.069 2.852", "H -0.389 -3.329 1.494", "H 1.997 -3.802 1.397", "H 0.713 -3.470 -3.297", "H 3.783 -0.932 -0.723", "H 3.198 0.675 -2.462", "H -2.785 3.279 1.338", "H -2.376 2.062 2.224", "H -1.464 2.012 4.339", "H -0.817 1.123 3.243", "H -0.686 2.198 -2.687", "H 0.803 2.559 -2.583", "H -0.070 2.194 -0.577", "H -1.041 2.104 0.703"], "saddle 2": ["O -0.629 0.259 -3.541", "Si 0.358 -1.041 -3.296", "O 1.090 -0.942 -1.841", "Si 0.592 -0.774 -0.247", "O 0.676 -2.036 0.881", "O 0.033 0.752 0.250", "Si 0.131 2.266 -0.365", "O -0.623 2.300 -1.831", "Si -1.569 1.343 -2.763", "O -2.639 0.557 -1.812", "Si -2.547 -0.677 -0.702", "O -1.052 -1.282 -0.669", "O 0.931 -1.040 3.386", "O 2.758 0.335 2.610", "O 2.235 -0.279 0.215", "O -1.036 0.666 2.876", "H -0.446 -2.274 -3.433", "H 1.412 -0.988 -4.329", "H -0.122 -2.586 0.856", "H 1.530 2.687 -0.576", "H -0.576 3.167 0.566", "H -2.276 2.168 -3.741", "H -2.972 -0.117 0.602", "H -3.491 -1.729 -1.137", "H 0.841 -1.573 2.547", "H 0.131 -0.435 3.351", "H 2.587 1.279 2.765", "H 1.861 -0.318 3.099", "H 2.593 0.153 1.598", "H 2.921 -0.883 -0.103", "H -1.932 0.298 2.849", "H -0.767 0.744 1.936"], "intermediate 2": ["O -2.941 -0.627 -0.182", "Si -1.767 -0.521 -1.334", "O -0.394 0.056 -0.655", "Si 0.726 -0.576 0.463", "O 2.229 0.228 0.546", "O 0.145 0.496 1.751", "Si -0.931 1.684 1.950", "O -2.475 1.086 1.809", "Si -3.125 -0.362 1.423", "O -2.359 -1.541 2.251", "Si -0.866 -2.174 2.557", "O 0.145 -1.916 1.301", "O 2.903 1.374 -1.683", "O 1.490 -1.640 -0.707", "O 0.559 2.429 -1.838", "O 2.568 -0.783 -2.953", "H -1.557 -1.875 -1.888", "H -2.199 0.436 -2.369", "H 2.213 0.927 1.217", "H -0.800 2.239 3.314", "H -0.791 2.760 0.942", "H -4.549 -0.376 1.752", "H -0.353 -1.590 3.813", "H -1.036 -3.635 2.693", "H 2.039 1.910 -1.809", "H 2.821 0.559 -2.328", "H 1.003 -2.466 -0.826", "H 2.767 0.943 -0.769", "H 0.114 1.672 -1.395", "H 0.418 3.186 -1.246", "H 2.105 -1.183 -2.152", "H 1.893 -0.722 -3.647"], "saddle 3": ["O 0.002 0.354 -3.257", "Si 0.119 1.634 -2.203", "O -0.760 1.343 -0.881", "Si -0.804 0.214 0.481", "O -0.819 -0.893 1.874", "O 0.609 -0.559 -0.063", "Si 0.926 -2.008 -0.756", "O 0.147 -2.091 -2.207", "Si -0.699 -1.120 -3.218", "O -2.230 -0.981 -2.670", "Si -3.134 -0.394 -1.420", "O -2.274 -0.408 -0.032", "O 2.922 0.906 0.669", "O 1.154 -0.925 3.460", "O -0.679 1.522 1.551", "O 1.641 1.381 2.945", "H 1.559 1.820 -1.909", "H -0.419 2.825 -2.896", "H -1.643 -0.858 2.381", "H 0.445 -3.132 0.070", "H 2.382 -2.080 -0.983", "H -0.710 -1.709 -4.556", "H -3.600 0.963 -1.773", "H -4.278 -1.309 -1.243", "H 0.758 1.588 2.533", "H 2.162 0.399 0.310", "H 0.317 -0.988 2.841", "H 0.851 -1.056 4.373", "H 3.027 1.656 0.062", "H -0.686 2.368 1.076", "H 1.466 0.227 3.294", "H 2.248 1.312 2.149"], "intermediate 3": ["O 1.638 -3.009 -0.542", "Si 0.976 -2.366 -1.919", "O -0.316 -1.465 -1.544", "Si -0.676 -0.044 -0.622", "O -1.219 1.526 0.350", "O -1.536 -0.860 0.541", "Si -1.560 -2.377 1.148", "O -0.033 -2.863 1.528", "Si 1.534 -2.795 1.073", "O 2.140 -1.325 1.462", "Si 2.034 0.231 0.923", "O 0.907 0.303 -0.251", "O -1.370 0.739 -1.923", "O -1.261 1.276 3.009", "O -0.417 3.190 -2.830", "O 0.105 3.738 -0.220", "H 0.548 -3.492 -2.773", "H 2.033 -1.572 -2.586", "H -1.235 1.406 1.342", "H -2.343 -2.346 2.398", "H -2.134 -3.331 0.177", "H 2.294 -3.831 1.770", "H 3.331 0.632 0.346", "H 1.663 1.080 2.074", "H -1.331 0.197 -2.726", "H -0.829 2.336 -2.563", "H -1.793 0.517 3.296", "H -0.368 1.088 3.340", "H 0.011 3.673 -1.204", "H -1.143 3.721 -3.192", "H -0.702 2.370 0.165", "H 1.055 3.653 -0.045"], "saddle 4": ["O 1.225 -1.769 1.515", "Si 1.465 -1.334 -0.052", "O 0.865 0.178 -0.284", "Si -0.550 1.013 -0.024", "O -1.232 0.063 -1.834", "O -1.770 0.107 0.607", "Si -2.258 -0.444 2.069", "O -0.997 -1.168 2.840", "Si 0.633 -1.208 2.933", "O 1.198 0.303 3.185", "Si 1.113 1.799 2.481", "O -0.088 1.820 1.388", "O 2.470 1.539 -2.244", "O -0.820 2.379 -0.896", "O -2.185 -2.468 -1.441", "O 0.687 0.037 -3.736", "H 2.910 -1.279 -0.334", "H 0.768 -2.312 -0.908", "H -1.569 -0.856 -1.686", "H -3.303 -1.458 1.843", "H -2.747 0.670 2.907", "H 1.045 -2.090 4.022", "H 0.812 2.780 3.541", "H 2.423 2.072 1.852", "H 2.025 1.224 -1.433", "H 1.362 0.634 -3.331", "H 0.425 0.469 -4.563", "H -1.197 2.244 -1.777", "H -1.517 -2.998 -0.978", "H -2.944 -2.456 -0.835", "H 2.308 2.495 -2.261", "H -0.556 0.013 -2.562"], "the products' complex": ["O -1.413 1.894 2.276", "Si 0.179 1.548 2.504", "O 0.612 0.346 1.472", "Si 0.063 -0.898 0.573", "O 3.656 -0.223 -0.065", "O -0.786 -0.313 -0.687", "Si -1.784 0.888 -1.193", "O -2.763 1.309 0.065", "Si -2.825 1.308 1.698", "O -3.006 -0.227 2.222", "Si -2.469 -1.779 2.129", "O -0.950 -1.780 1.499", "O 1.446 -2.384 -2.451", "O 1.033 0.114 -3.405", "O 1.320 -1.774 0.070", "O 2.205 1.654 -1.469", "H 0.378 1.091 3.893", "H 0.972 2.748 2.188", "H 2.913 -0.843 0.100", "H -2.620 0.377 -2.291", "H -0.987 2.066 -1.585", "H -3.939 2.132 2.157", "H -2.413 -2.343 3.488", "H -3.364 -2.542 1.239", "H 0.717 -2.951 -2.744", "H 1.281 -1.499 -2.875", "H 1.445 0.700 -2.720", "H 3.945 0.062 0.815", "H 1.351 -2.071 -0.899", "H 1.557 2.040 -0.861", "H 1.505 0.315 -4.227", "H 2.742 1.035 -0.916"], "saddle 5": ["O -2.573 2.513 -0.129", "Si -2.326 1.942 -1.657", "O -0.871 1.209 -1.782", "Si -0.118 -0.084 -1.021", "O 1.401 0.274 -1.902", "O -1.605 -0.580 -0.244", "Si -2.204 -0.737 1.245", "O -2.501 0.767 1.891", "Si -2.146 2.293 1.430", "O -0.534 2.537 1.579", "Si 0.887 1.794 1.205", "O 0.585 0.360 0.476", "O 2.320 -1.715 1.092", "O 0.039 -1.671 -1.583", "O 3.402 -1.018 -0.955", "O 0.649 -3.578 0.282", "H -3.435 1.030 -2.004", "H -2.308 3.111 -2.559", "H 1.574 1.218 -2.020", "H -3.501 -1.443 1.181", "H -1.283 -1.438 2.169", "H -2.859 3.249 2.275", "H 1.641 2.695 0.309", "H 1.627 1.517 2.451", "H 1.665 -0.979 1.148", "H 2.928 -1.411 0.095", "H -0.075 -3.716 0.912", "H 0.778 -1.782 -2.199", "H 2.657 -0.440 -1.379", "H 4.152 -0.428 -0.770", "H 1.751 -2.520 0.870", "H 0.284 -2.970 -0.408"]}, "run_times": ["search by a learned potential (OrbMol-v2) plus a model of solvation (32 atoms): 702 s on 32 vCPUs (AMD EPYC).", "convergence of saddles, with the descents to their ends, by B3LYP-D4 in C-PCM water, in PySCF, 8 runs (32 atoms): 720 to 1,303 s each on 16 vCPUs (AMD EPYC, Intel Xeon).", "relaxation of the lowest candidates by B3LYP-D4 in C-PCM water, in PySCF, 5 runs (32 atoms): 745 to 2,106 s each on 16 vCPUs (AMD EPYC, Intel Xeon).", "vibrations by B3LYP-D4 in C-PCM water, in PySCF, 10 runs (32 atoms): 981 to 2,178 s each on 32 vCPUs (AMD EPYC).", "def2-TZVPD single points in PySCF, in four functionals in SMD water, and in ωB97M-V also in C-PCM and a vacuum, 12 runs (32 atoms): 1,031 to 2,039 s each on 8 vCPUs (AMD EPYC, Intel Xeon).", "search by a learned potential (OrbMol-v2) plus a model of solvation, 2 runs (12 to 20 atoms): 231 to 287 s each on 16 vCPUs (AMD EPYC).", "relaxation of the lowest candidates by B3LYP-D4 in C-PCM water, in PySCF (20 atoms): 63 s on 8 vCPUs (Intel Xeon).", "vibrations by B3LYP-D4 in C-PCM water, in PySCF (20 atoms): 506 s on 16 vCPUs (AMD EPYC).", "relaxation of the lowest candidates by B3LYP-D4 in C-PCM water, in PySCF, 2 runs (3 to 12 atoms): 17 to 133 s each on 4 vCPUs (AMD EPYC).", "vibrations by B3LYP-D4 in C-PCM water, in PySCF, 2 runs (3 to 12 atoms): 7 to 235 s each on 4 vCPUs (AMD EPYC, Intel Xeon).", "search by a learned potential (OrbMol-v2) plus a model of solvation (3 atoms): 10 s on 4 vCPUs (AMD EPYC).", "def2-TZVPD single points in PySCF, in four functionals in SMD water, and in ωB97M-V also in C-PCM and a vacuum, 3 runs (3 to 20 atoms): 18 to 708 s each on 4 vCPUs (AMD EPYC, Intel Xeon)."]}